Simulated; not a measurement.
{"reaction": "Ir(acac)3 + HCl → Ir(acac)2Cl + Hacac", "what": "Protolysis in the gas: the Cl of HCl takes the place of acac on Ir, and that leaves with its H.", "abbreviations": {"Hacac": "acetylacetone (enol), C5H8O2", "acac": "acetylacetonate, C5H7O2"}, "about": "One reaction of two uncharged molecules in the gas. The first is a precursor for atomic layer or chemical vapour deposition, a fragment of one or the product of its earlier exchanges, and the other a co-reactant, etchant, by-product or radical that it may meet. Such reactions run where doses overlap, and are only analogues of those on a surface. The reaction was listed by rule, so the same pair may react faster in another way, and its molecules may never have been made. Each is taken as a monomer, though some, such as BH3 and many of Al's, dimerise. Formulas show which atoms are joined, and no multiple bonds.", "method": {"program": "PySCF 2.15.1, in Gaussian basis sets with density fitting. Elements beyond Kr have scalar-relativistic core potentials, and lighter ones no relativity.", "search": "The learned potential OrbMol-v2 searched each molecule's shapes, conformers and spins. It sought the path from random guesses with the bonds half made, and by drawing the free molecules together, and followed each saddle down on both sides. Isomers of one complex are taken to interconvert freely.", "structures": "The lowest few forms of each molecule and the lowest path's saddles were relaxed in ωB97X-D3(BJ), in def2-TZVP with def2-SVP on C and H. So were that path's intermediates, and the reactants' complex and the deepest one where the potential binds them by over 34 kJ/mol, in one whole spin. That functional also gave the harmonic vibrations (by finite differences), the dipoles, the Mayer bond orders and the Hirshfeld charges, whose free atoms are spherical, spin-restricted Hartree–Fock ones.", "energies": "Single points on those structures in def2-TZVPD, with no counterpoise correction. ωB97M-V is the main method, and each molecule has the spin that is lowest in it. Open shells are unrestricted, and so is a singlet saddle, pair's complex or molecule with a partly filled d shell, where ωB97X-D3(BJ) finds that lower. Those states were tested for stability only in that functional, from which the others start. The d⁰ molecules of Cr, Ru and Os were tested too, unless a doubt says otherwise, but are taken as open shells only where all four functionals prefer that by 8 kJ/mol or more, since exact exchange favours it. Other singlet molecules are restricted and untested. r²SCAN has no exact exchange, and usually puts barriers too low. Spin–orbit coupling is left out, but for the levels of free O, OH and halogen atoms, which are from separate first-order PBE0 runs in our DFT code.", "thermal_terms": "Ideal gases at 1 bar, of rigid rotors with unscaled harmonic vibrations, each in one conformer. The entropy of modes under about 100 cm⁻¹ is damped by Grimme's formula. All the methods share these terms.", "rates": "Transition-state theory from the free reactants over each saddle, with Eckart's tunnelling. That is in series with their meeting, as hard spheres 5 Å across, and with the products' parting, by detailed balance with such a meeting (or for a single product, with its falling apart at kT/h). They're forward rates, in the limit of high pressure, with any complex in a steady state. An error of 10 kJ/mol changes one eightfold at 300 °C. The shared entropies' error can be tenfold too, and isn't in the spread."}, "known_errors": ["Against measurements on small molecules, ωB97M-V missed three of our five marks. Its reaction enthalpies are off by 7 kJ/mol on average (8%) in 27 cases with no transition metal, which passed, and by 20 (24%) in 14 with one, which missed. Its 16 rates of abstraction are off threefold on average, which passed. Its 12 other rates are off twentyfold, and their changes between like cases by 106%, which missed. The worst are its only two of transition metals: Ti(NMe2)4 with NH3 is ten million times too slow, for no known reason, and Fe(CO)4 with H2, which changes spin, 20,000 times too fast. Its 20 activation energies are off by 7 kJ/mol (42%), which missed. In that order CCSD(T), which lacks that Ti case, is off by 6%, 16%, elevenfold, eightfold and 21%. Four more cases have no calculated rate. Nearly all the rates are of silanes and germanes, and none is of Mo, W, Ru, Rh or Ir, nor of an exchange between centres, a silylation, an addition to an oxo or a transfer of O.", "In 47 random cases with a rate, most of them small, a separate search from other random starts gave one over ten times higher in 1 (2%), by 300,000 times, and over ten times lower in 2.", "DFT refines only the potential's lowest saddle for a stage, unless that fails. "], "molecules": {"Ir(acac)3": {"spin": "singlet", "reacting_bonds": ["Ir–O 2.01 Å, order 0.56; summed over that group's 2 donor atoms, 1.12"], "charges_e": ["Ir +0.36"], "dipole_D": 0.0, "symmetry_number": 6}, "HCl": {"spin": "singlet", "reacting_bonds": ["H–Cl 1.28 Å, order 0.99"], "dipole_D": 1.26, "symmetry_number": 1}, "Ir(acac)2Cl": {"spin": "singlet", "reacting_bonds": ["Ir–Cl 2.24 Å, order 1.01"], "charges_e": ["Ir +0.38"], "dipole_D": 2.29, "symmetry_number": 2}, "Hacac": {"spin": "singlet", "reacting_bonds": ["H–O 1.01 Å, order 0.86"], "dipole_D": 3.23, "symmetry_number": 1}}, "reaction_enthalpy_at_298_K_kJ_mol": {"ωB97M-V": 102.1, "PW6B95-D3(BJ)": 95.2, "PBE0-D3(BJ)": 94.9, "r²SCAN-D4": 109.9, "range": "15.0 kJ/mol, 15% of their mean size", "signs": "agree"}, "of_which_zero_point_kJ_mol": 8.8, "reaction_entropy_at_298_K_J_mol_K": 62.1, "ωB97M-V_reaction_free_energy_at_1_bar_kJ_mol": {"100 °C": 78.3, "200 °C": 71.4, "300 °C": 64.5, "400 °C": 57.6}, "paths": [{"whole_spin": "singlet", "tries": 208, "path": "The lowest found. A lower one may exist.", "stages": [{"saddle_between": "the reactants' complex and the products' complex, by descents on the potential, whose saddle is like this one", "imaginary_mode_cm-1": "174i", "enthalpy_over_the_free_reactants_at_298_K_kJ_mol": {"ωB97M-V": 108.5, "PW6B95-D3(BJ)": 110.4, "PBE0-D3(BJ)": 109.9, "r²SCAN-D4": 104.4, "range": "6.0 kJ/mol, 6% of their mean size", "signs": "agree"}, "of_which_zero_point_kJ_mol": 8.6, "entropy_at_298_K_J_mol_K": -136.4, "parting": ["Ir–O 2.08 Å, order 0.45; summed over that group's 2 donor atoms, 0.57", "H–Cl 1.74 Å, order 0.33"], "forming": ["Ir–Cl 3.09 Å, order 0.31", "H–O 1.05 Å, order 0.68"], "charge_on_the_first_reactants_atoms_e": 0.32, "structure_Å": "Ir 0.00 0.00 0.00; C 3.50 2.10 1.50; H 4.49 2.29 1.05; H 3.19 3.01 2.04; H 3.57 1.28 2.23; C 2.46 1.78 0.46; O 1.42 1.23 0.89; C 2.71 2.14 -0.90; H 3.73 2.38 -1.19; C 1.71 2.24 -1.84; C 1.96 2.46 -3.29; H 1.52 1.62 -3.85; H 1.45 3.37 -3.63; H 3.04 2.53 -3.51; O 0.45 2.17 -1.45; C -0.07 -1.95 3.72; H -0.69 -1.83 4.62; H -0.18 -2.98 3.34; H 0.99 -1.81 3.99; C -0.44 -0.97 2.64; O 0.29 -1.10 1.59; C -1.48 -0.07 2.84; H -1.99 -0.12 3.81; C -1.94 0.92 1.94; C -3.08 1.82 2.33; H -3.41 1.65 3.36; H -2.76 2.87 2.21; H -3.92 1.65 1.64; O -1.47 1.13 0.78; C -2.40 -3.15 -1.52; H -2.15 -4.17 -1.84; H -2.90 -2.63 -2.35; H -3.09 -3.17 -0.67; C -1.17 -2.35 -1.17; O -1.42 -1.30 -0.49; C 0.09 -2.78 -1.61; H 0.11 -3.72 -2.18; C 1.31 -2.11 -1.47; C 2.55 -2.69 -2.10; H 2.86 -2.03 -2.93; H 3.37 -2.70 -1.36; H 2.39 -3.70 -2.49; O 1.51 -1.01 -0.86; Cl -0.91 0.35 -2.94; H -0.16 1.73 -2.19"}], "lowest_complexes_found": [{"what": "the products' complex", "enthalpy_over_the_free_reactants_at_298_K_kJ_mol": {"ωB97M-V": -32.1, "PW6B95-D3(BJ)": -29.5, "PBE0-D3(BJ)": -32.9, "r²SCAN-D4": -28.6, "range": "4.3 kJ/mol, 14% of their mean size", "signs": "agree"}, "entropy_at_298_K_J_mol_K": -126.6, "parting": ["Ir–O 2.06 Å, order 0.38", "H–Cl 4.17 Å, order 0.00"], "forming": ["Ir–Cl 2.33 Å, order 0.80", "H–O 0.99 Å, order 0.90"], "charge_on_the_first_reactants_atoms_e": 0.18}, {"what": "the reactants' complex", "enthalpy_over_the_free_reactants_at_298_K_kJ_mol": {"ωB97M-V": -33.9, "PW6B95-D3(BJ)": -32.0, "PBE0-D3(BJ)": -36.5, "r²SCAN-D4": -35.5, "range": "4.5 kJ/mol, 13% of their mean size", "signs": "agree"}, "entropy_at_298_K_J_mol_K": -121.5, "parting": ["Ir–O 2.02 Å, order 0.55; summed over that group's 2 donor atoms, 1.05", "H–Cl 1.31 Å, order 0.91"], "forming": ["Ir–Cl 4.43 Å, order 0.00", "H–O 1.78 Å, order 0.04"], "charge_on_the_first_reactants_atoms_e": 0.08}]}], "rates": {"°C": [100, 200, 300, 400], "log10_rate_constant_cm3_per_molecule_and_s": {"ωB97M-V": [-28.7, -25.4, -23.2, -21.6], "PW6B95-D3(BJ)": [-29.0, -25.6, -23.3, -21.7], "PBE0-D3(BJ)": [-28.9, -25.5, -23.3, -21.7], "r²SCAN-D4": [-28.2, -24.9, -22.8, -21.3], "range": [0.8, 0.7, 0.5, 0.4]}, "ωB97M-V_log10_chance_per_collision": [-19.3, -16.0, -13.8, -12.3], "ωB97M-V_limited_at_300_°C_by": "a saddle", "ωB97M-V_tunnelling_factor_at_the_highest_saddle": [1.0, 1.0, 1.0, 1.0]}, "run_times": ["search over shapes, conformers and spins, with the learned potential OrbMol-v2, 2 runs (30 to 43 atoms): 182 to 371 s each on 16 vCPUs (AMD EPYC).", "ωB97X-D3(BJ) relaxations and vibrations, and single points in four functionals, in PySCF (43 atoms): 17,334 s on 32 vCPUs (AMD EPYC).", "search over shapes, conformers and spins, with the learned potential OrbMol-v2, 2 runs (2 to 15 atoms): 10 to 67 s each on 4 vCPUs (AMD EPYC).", "ωB97X-D3(BJ) relaxations and vibrations, and single points in four functionals, in PySCF (2 atoms): 8 s on 4 vCPUs (AMD EPYC).", "ωB97X-D3(BJ) relaxations and vibrations, and single points in four functionals, in PySCF (30 atoms): 13,857 s on 16 vCPUs (AMD EPYC).", "ωB97X-D3(BJ) relaxations and vibrations, and single points in four functionals, in PySCF (15 atoms): 399 s on 8 vCPUs (AMD EPYC).", "search for a reaction's path, with the learned potential OrbMol-v2 (45 atoms): 2,046 s on 16 vCPUs (Intel Xeon).", "ωB97X-D3(BJ) saddle search and vibrations, and single points in four functionals, in PySCF (45 atoms): 16,664 s on 32 vCPUs (Intel Xeon).", "ωB97X-D3(BJ) relaxation of a complex, its vibrations, and single points in four functionals, in PySCF, 2 runs (45 atoms): 21,777 to 22,608 s each on 32 vCPUs (AMD EPYC, Intel Xeon).", "search for a reaction's path, with the learned potential OrbMol-v2 (45 atoms): 2,271 s on 32 vCPUs (AMD EPYC)."]}